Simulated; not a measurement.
{"property": "segregation of a dopant, solute or vacancy to a planar fault", "host": "Ta", "host_structure": "bcc", "fault": "coherent twin boundary on (1 1 2)", "guest": "Ir on a site of Ta", "series": ["Guests on sites of Ta at the coherent twin boundary on (1 1 2) in bcc Ta"], "definition": "A segregation energy is that of the cell with the guest at a site, less that with it at the reference, 8.8 Å from the fault's middle. A negative one means that the fault binds the guest. The crystal is mirrored across the boundary. As the clean fault relaxed, its two sides moved 0.5 Å sideways from the ideal structure's.", "method": "r²SCAN, with plane waves and PAW, in a fixed periodic cell of 156 sites, in which the faults lie 18 Å apart and the guest 9.3 Å from its images. The learned potential PET-MAD, which knows no charge, relaxed 15 starts, with the guest or its neighbours pushed off each site. r²SCAN relaxed every atom, from each ideal site, keeping each start's symmetry, with each grain's centre held sideways. The plane waves faded out smoothly about a cutoff of 570 eV, with Gaussian smearing of 0.2 eV, and energies are taken to zero width. It was relaxed on 4×4×1 k-points, and its energy is on 7×6×2 (generalised). The DFT code's search for lower electronic states ran on each final structure, on the coarser mesh, and included magnetic ones. PBEsol and RPBE repeated the main sites as single points on r²SCAN's structures, at 330 and 330 eV. The structures were scaled by 0.993 for PBEsol and 1.010 for RPBE, which brings the pure host to that functional's own volume. There is no spin–orbit coupling, and no vibration or temperature. Neighbours are listed out to 3.49 Å, or to 1.22 times the nearest one's distance if that is more.", "known_errors": "These segregation energies haven't been checked against measurements. Wider or longer cells, or denser k-meshes, moved the energies of ten substitutional solutes in nonmagnetic elemental metals by 0.005 eV (5%) on average, and at most by 0.02. Larger cells weren't tried in compounds. A search with three times the starts and no symmetry changed one of 13 cases drawn at random, none of them an interstitial, by over 0.01 eV. That was Ni in TiN, by 0.06, which can leave its site in several directions. A metal's expansion is an estimate, corrected by the finer mesh's stress and a guessed stiffness, and can differ by 0.05 Å from its relaxed structure's.", "segregation_energy_on_the_site_nearest_the_fault's_middle_eV": {"r2SCAN": 0.223, "PBEsol": 0.163, "RPBE": 0.182}, "agreement": "The methods agree on the sign. They span 0.06, or 32% of their mean size.", "lowest_site_near_the_fault": {"height_ang": -3.38, "segregation_energy_eV": {"r2SCAN": 0.134, "PBEsol": 0.123, "RPBE": 0.123}}, "sites": [{"height_ang": -0.67, "segregation_energy_eV": {"r2SCAN": 0.223, "PBEsol": 0.163, "RPBE": 0.182}, "r2SCAN": {"without_the_guest": {"neighbours_ang": "1 Ta at 2.810, 2 Ta at 2.856, 2 Ta at 2.862, 1 Ta at 2.909, 4 Ta at 3.054, 1 Ta at 3.258, 2 Ta at 3.385", "bader_charge_e": 0.02}, "neighbours_ang": "1 Ta at 2.774, 3 Ta at 2.783, 2 Ta at 2.803, 4 Ta at 3.083, 1 Ta at 3.223, 2 Ta at 3.376", "move_off_the_site_ang": 0.08, "bader_charge_e": -1.93, "segregation_on_the_coarser_mesh_eV": 0.243}}, {"height_ang": -2.08, "segregation_energy_eV": {"r2SCAN": 0.182, "PBEsol": 0.165, "RPBE": 0.147}, "r2SCAN": {"without_the_guest": {"neighbours_ang": "1 Ta at 2.810, 1 Ta at 2.824, 2 Ta at 2.843, 2 Ta at 2.856, 2 Ta at 2.862, 1 Ta at 3.281, 2 Ta at 3.289, 2 Ta at 3.385", "bader_charge_e": -0.04}, "neighbours_ang": "1 Ta at 2.771, 1 Ta at 2.793, 2 Ta at 2.805, 1 Ta at 2.812, 1 Ta at 2.818, 2 Ta at 2.838, 1 Ta at 3.275, 2 Ta at 3.301, 2 Ta at 3.405", "move_off_the_site_ang": 0.03, "bader_charge_e": -1.98, "segregation_on_the_coarser_mesh_eV": 0.194}}, {"height_ang": -3.38, "segregation_energy_eV": {"r2SCAN": 0.134, "PBEsol": 0.123, "RPBE": 0.123}, "r2SCAN": {"without_the_guest": {"neighbours_ang": "2 Ta at 2.843, 3 Ta at 2.862, 2 Ta at 2.868, 1 Ta at 2.909, 1 Ta at 3.258, 2 Ta at 3.289, 2 Ta at 3.301, 1 Ta at 3.318", "bader_charge_e": 0.02}, "neighbours_ang": "1 Ta at 2.795, 2 Ta at 2.820, 4 Ta at 2.829, 1 Ta at 2.868, 1 Ta at 3.278, 2 Ta at 3.306, 3 Ta at 3.317", "move_off_the_site_ang": 0.02, "bader_charge_e": -1.97, "segregation_on_the_coarser_mesh_eV": 0.144}}, {"height_ang": -7.44, "segregation_energy_eV": {"r2SCAN": -0.005}, "r2SCAN": {"without_the_guest": {"neighbours_ang": "7 Ta at 2.862, 1 Ta at 2.866, 3 Ta at 3.302, 3 Ta at 3.309", "bader_charge_e": 0.0}, "neighbours_ang": "1 Ta at 2.812, 4 Ta at 2.821, 2 Ta at 2.824, 1 Ta at 2.831, 1 Ta at 3.312, 1 Ta at 3.317, 4 Ta at 3.331", "move_off_the_site_ang": 0.01, "bader_charge_e": -1.98, "segregation_on_the_coarser_mesh_eV": -0.003}}, {"height_ang": -8.79, "role": "the reference", "stands_at_eV": 0.0, "r2SCAN": {"without_the_guest": {"neighbours_ang": "8 Ta at 2.862, 6 Ta at 3.307", "bader_charge_e": 0.0}, "neighbours_ang": "2 Ta at 2.815, 6 Ta at 2.825, 2 Ta at 3.313, 4 Ta at 3.332", "move_off_the_site_ang": 0.0, "bader_charge_e": -1.98}}], "relaxation_volume_at_the_reference_from_the_cell's_pressure_r2SCAN_ang3": -5.6, "clean_fault_r2SCAN": {"energy_mJ_per_m2": 255, "expansion_along_the_normal_ang": 0.04, "volume_for_each_site_ang3": 18.09}, "perfect_crystal_r2SCAN": {"space_group": "Im-3m (229)", "unstrained_cell_to_which_the_indices_refer": {"a_ang": 3.305, "b_ang": 3.305, "c_ang": 3.305, "alpha": 90.0, "beta": 90.0, "gamma": 90.0}, "bulk_modulus_at_fixed_shape_and_sites_GPa": 200}, "structures_r2SCAN": {"about": "The atoms are those nearest the guest, in Å from it, with z along the fault's normal.", "cell_ang": [[0.0, -9.348, 0.0], [8.587, 4.674, 0.0], [0.0, 0.0, 35.15]], "at_a_height_of_-0.67_ang": ["Ir 0.000 0.000 0.000", "Ta -2.773 0.000 0.080", "Ta 0.849 -2.310 -1.298", "Ta 0.849 2.310 -1.298", "Ta -1.030 0.000 -2.589", "Ta -0.557 0.000 2.747", "Ta 2.802 0.000 0.085", "Ta -1.427 2.340 1.409", "Ta -1.427 -2.340 1.409", "Ta 1.433 -2.323 1.433", "Ta 1.433 2.323 1.433", "Ta 1.848 0.000 -2.641", "Ta -2.008 2.367 -1.327", "Ta -2.008 -2.367 -1.327", "Ta 2.303 0.000 2.855", "Ta -3.414 0.000 2.806", "Ta 3.714 -2.322 -1.299", "Ta 3.714 2.322 -1.299", "Ta -0.074 -2.333 -3.951", "Ta -0.074 2.333 -3.951", "Ta 0.019 4.674 0.103", "Ta -3.897 0.000 -2.602", "Ta 0.379 -2.327 4.108", "Ta 0.379 2.327 4.108", "Ta -4.284 2.340 1.428", "Ta -4.284 -2.340 1.428"], "at_the_reference": ["Ir 0.000 0.000 0.000", "Ta 0.949 0.000 2.651", "Ta -0.949 0.000 -2.651", "Ta 0.938 -2.309 -1.327", "Ta -0.938 2.309 1.327", "Ta 0.938 2.309 -1.327", "Ta -0.938 -2.309 1.327", "Ta 2.827 0.000 -0.003", "Ta -2.827 0.000 0.003", "Ta 1.908 0.000 -2.708", "Ta -1.908 0.000 2.708", "Ta 1.930 -2.357 1.351", "Ta -1.930 2.357 -1.351", "Ta 1.930 2.357 1.351", "Ta -1.930 -2.357 -1.351", "Ta 0.006 -2.333 4.021", "Ta -0.006 -2.333 -4.021", "Ta 0.006 2.333 4.021", "Ta -0.006 2.333 -4.021", "Ta -3.802 2.336 1.338", "Ta 3.802 -2.336 -1.338", "Ta -3.802 -2.336 1.338", "Ta 3.802 2.336 -1.338", "Ta 3.813 0.000 2.680", "Ta -3.813 0.000 -2.680", "Ta 0.000 -4.674 0.000"]}, "run_times": ["r²SCAN relaxation of the perfect crystal, in the DFT code (1 atoms): 18 s on 8 vCPUs (AMD EPYC).", "a search of a boundary's structures on the learned potential PET-MAD (26 atoms): 58 s on 16 vCPUs (AMD EPYC).", "r²SCAN relaxation of a fault, with single points of it and of the perfect crystal, in the DFT code, in which at least one calculation stopped for want of memory (26 atoms): 2,275 s on 16 vCPUs (AMD EPYC).", "a search of a guest's sites and forms on the learned potential PET-MAD (156 atoms): 50 s on 16 vCPUs (Intel Xeon).", "r²SCAN runs of the wide cell without a guest, in the DFT code, 2 runs (156 atoms): 737 to 1,662 s each on 16 vCPUs (AMD EPYC, Intel Xeon).", "r²SCAN relaxation and single point of a guest at one site, in the DFT code, 5 runs (156 atoms): 4,067 to 16,932 s each on 32 vCPUs (Intel Xeon).", "PBEsol search for the perfect crystal's volume, in the DFT code (1 atoms): 7 s on 8 vCPUs (AMD EPYC).", "PBEsol single points on r²SCAN's structures, in the DFT code, 4 runs (156 atoms): 1,616 to 4,971 s each on 16 vCPUs (AMD EPYC, AMD EPYC 9755, Intel Xeon, Intel Xeon 6975P-C).", "RPBE search for the perfect crystal's volume, in the DFT code (1 atoms): 6 s on 8 vCPUs (AMD EPYC).", "RPBE single points on r²SCAN's structures, in the DFT code, 4 runs (156 atoms): 1,569 to 3,999 s each on 16 vCPUs (AMD EPYC, AMD EPYC 9755, Intel Xeon 6975P-C)."]}